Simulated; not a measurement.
{"formula": "Ra3RhO6", "space_group": "C2/m", "property": "magnetic ground state among collinear orders", "method": {"name": "r²SCAN", "program": "dft", "known_error": "On insulators without a U in our tests, it told rightly whether a magnet has a net moment or is an antiferromagnet in 124 of 135, missed measured ordered moments by 0.4 μB on average, and gave an order to 9 of 22 that really have none."}, "notes": ["The moments are spins alone, and a site's is that within a sphere whose radius is about 0.4 of its atom's shortest bond. That holds only a third to three quarters of a 4d or 5d ion's spin.", "A label such as O1 counts that element's sites, in the structure's order.", "The values with spin–orbit coupling rest on a further run, with no atom moved and the spins started along c. All the others leave it out.", "Nearly all the compounds of Ra from which the hull is built are copies of like elements' compounds, so a missing competing phase is likelier than usual.", "The magnetic orders were compared without spin–orbit coupling, which is strong on Rh, and can change which is lowest."], "caution": "Some of these results are doubtful; see the notes after them.", "values": {"magnetic_order": "antiferromagnetic", "kind_of_order_is_decided_in_this_method": true, "net_moment_μB_per_formula_unit": 0.0, "site_moments_μB": {"Rh": [1.3, -1.3], "O1": [0.21, -0.21], "O2": [0.15, -0.15]}, "with_spin_orbit": {"sizes_of_spin_moments_μB": {"Rh": 1.29, "O": 0.17}}, "without_it_on_the_same_k_points": {"sizes_of_spin_moments_μB": {"Rh": 1.3, "O": 0.17}}, "list_of_orders": [{"order": "the ground state's order (spins opposed in 2/3 of the Rh–Rh pairs at 6.15 Å and 2/3 at 6.49 Å)", "energy_meV_per_magnetic_atom": -22}, {"order": "spins opposed in 2/3 of the Rh–Rh pairs at 6.15 Å and 1/3 at 6.49 Å", "energy_meV_per_magnetic_atom": -19.7}, {"order": "spins opposed in none of the Rh–Rh pairs at 6.15 Å and all at 6.49 Å", "energy_meV_per_magnetic_atom": -8.5}, {"order": "parallel spins", "energy_meV_per_magnetic_atom": 0}]}, "structure": {"cell": {"a": 10.655, "b": 6.152, "c": 6.483, "beta": 123.18}, "sites": [["Ra", "2a", 0, 0, 0], ["Ra", "4i", 0.2395, 0, 0.7255], ["Rh", "2d", 0, 0.5, 0.5], ["O", "4i", 0.2954, 0, 0.2182], ["O", "8j", 0.05, 0.2773, 0.3445]], "relaxed_in": "r²SCAN", "starting_structure": "a guess, made by putting other elements into another crystal's structure, with its cell estimated from like compounds, by learned potentials and a fit to DFT's volumes"}, "ground_state": {"method": "r²SCAN", "program": "dft", "energy_above_hull_meV_per_atom": 28}, "notes_on_the_results": {"notes": ["By their coarse meshes of k-points, the list's energies can be several meV off.", "Spins are opposed in 2/3 of the Rh–Rh pairs at 6.15 Å and in 2/3 at 6.49 Å. The spins form alternating (100) layers, 4.5 Å apart. With its spins parallel, the net moment is 3.00 μB per formula unit, which counts the spin outside the spheres too.", "This is the lowest state found from seven collinear starts. The list's distances and energies, per Rh, are from rougher runs with fewer k-points, on the structure relaxed from parallel spins. With the full k-points, and relaxed only where that promised a gain, this state lies 22 meV per Rh below parallel spins. Relaxing this order promised next to no gain, so its structure is the one to which the parallel start relaxed. The list leaves out the state without moments, which lies at +668. In the list, the state at 0 is a metal.", "Without a U, the gap in r²SCAN of a compound with moments on an open d shell can be several times too narrow."]}}